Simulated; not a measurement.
{"series": "Adsorption of water and the alcohols, ROH, on hydroxylated α-Al₂O₃(1-102), with 4.1 terminal OH and 4.1 bridging OH per nm²", "what_changes": "the group R", "about": "These values are gathered from the members' own records, and the series may have further members that aren't given here. A pair of members is compared in the methods that have both. The methods disagree on it if two put it in opposite orders, each by more than any stated margin, and it's otherwise too close to tell if one is within that margin. Signs are counted likewise. A percentage is null where the mean size is within the margin. Agreement between methods doesn't show that they're right.", "quantities": [{"quantity": "adsorption energy, in eV", "methods_and_checks": ["Plane-wave PAW DFT, with one adsorbate in a periodic slab's cell. A learned potential proposed the poses, r²SCAN+rVV10 relaxed the best, and the other functionals took its lowest structure, which they relaxed again on metals and left as it was elsewhere, so another form may be lower in them. Each value is for the lowest structure found in which the adsorbate stays whole, counted from the clean slab and the free adsorbate, and is negative for binding. A member that reacted in every start, or in effect in its lowest structure, is missing. Reactions weren't searched for and no barrier was calculated, so a member with no remark on a lower product may be only metastable too. Members can also differ in their cell, as each one's coverage shows, and unlike surfaces in their slab's thickness and in how fully they're ended."], "members": [{"member": "H2O", "note": "0.8 per nm²; O bonded to the surface's Al at 1.88 Å, hydrogen-bonded; counted from a metastable form of the clean slab; its class is unchecked against measurements", "r²SCAN+rVV10": -2.06, "rev-vdW-DF2": -1.83, "RPBE-D3": -1.69, "HSE06-D3": -1.98, "ωB97M-V": -2.01}, {"member": "MeOH", "note": "0.8 per nm²; O bonded to the surface's Al at 1.92 Å, hydrogen-bonded; counted from a metastable form of the clean slab; its class is unchecked against measurements", "r²SCAN+rVV10": -1.86, "rev-vdW-DF2": -1.63, "RPBE-D3": -1.54, "HSE06-D3": -1.76, "ωB97M-V": -1.82}, {"member": "EtOH", "note": "0.8 per nm²; O bonded to the surface's Al at 1.93 Å, hydrogen-bonded; counted from a metastable form of the clean slab; its class is unchecked against measurements", "r²SCAN+rVV10": -1.9, "rev-vdW-DF2": -1.65, "RPBE-D3": -1.58, "HSE06-D3": -1.81, "ωB97M-V": -1.87}], "agreement": {"margin": 0.05, "all methods": {"on_each_member's_sign": {"agree": 3, "disagree": 0}, "on_each_pair's_order": {"agree": 2, "disagree": 0, "too_close_to_tell": 1}}, "rev-vdW-DF2 against r²SCAN+rVV10": {"on_each_member's_sign": {"agree": 3, "disagree": 0}, "on_each_pair's_order": {"agree": 2, "disagree": 0, "too_close_to_tell": 1}, "mean_difference": 0.237, "mean_absolute_difference_as_percent_of_the_mean_size": 12.2, "mean_absolute_difference_in_changes_between_members_as_percent_of_their_mean_size": 10.0}, "RPBE-D3 against r²SCAN+rVV10": {"on_each_member's_sign": {"agree": 3, "disagree": 0}, "on_each_pair's_order": {"agree": 2, "disagree": 0, "too_close_to_tell": 1}, "mean_difference": 0.337, "mean_absolute_difference_as_percent_of_the_mean_size": 17.4, "mean_absolute_difference_in_changes_between_members_as_percent_of_their_mean_size": 25.0}, "HSE06-D3 against r²SCAN+rVV10": {"on_each_member's_sign": {"agree": 3, "disagree": 0}, "on_each_pair's_order": {"agree": 2, "disagree": 0, "too_close_to_tell": 1}, "mean_difference": 0.09, "mean_absolute_difference_as_percent_of_the_mean_size": 4.6, "mean_absolute_difference_in_changes_between_members_as_percent_of_their_mean_size": 10.0}, "ωB97M-V against r²SCAN+rVV10": {"on_each_member's_sign": {"agree": 3, "disagree": 0}, "on_each_pair's_order": {"agree": 2, "disagree": 0, "too_close_to_tell": 1}, "mean_difference": 0.04, "mean_absolute_difference_as_percent_of_the_mean_size": 2.1, "mean_absolute_difference_in_changes_between_members_as_percent_of_their_mean_size": 10.0}}}]}